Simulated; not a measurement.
{"property": "how strain changes a point defect's energies", "host": "polar orthorhombic HfO2", "formula": "HfO2", "defect": "N on a site of O paired with an interstitial H", "symbol": "N_O–H_i", "method": "Plane-wave PAW DFT, in a supercell of 144 sites with one k-point away from Γ, Gaussian smearing of 0.01 eV and no symmetry, at 0 K and without vibrations, dispersion or spin–orbit coupling. Each charge starts from its own lowest site, structure and spin, which a search of many sites, rebonded shapes and random moves had found in r²SCAN and HSE06, without strain and with an older build. HSE06 relaxed the atoms to 0.005 eV/Å without strain, and to 0.01 at each strain of the series. DD-r²SCAN and r²SCAN each moved the atoms again, without strain. Each method has its own lattice and elastic constants, and its cutoff's middle is 510 eV in HSE06, 570 eV in DD-r²SCAN and 570 eV in r²SCAN. DD-r²SCAN is a dielectric-dependent global hybrid on r²SCAN, whose 21.2% of exact exchange is the inverse of r²SCAN's optical permittivity. Each relaxed cell was searched for lower electronic states. A strained one starts from the unstrained structure and magnetic order, so another form may come lower under strain. Dipoles come from the stress less the perfect supercell's, averaged over the defect's own symmetry. Charged formation energies have Kumagai and Oba's correction, with r²SCAN's static permittivity and its slope in the strain. Their dipoles take the band edge's own slope, in place of the program's estimated offset.", "known_error": "Against measurements, and as a share of their mean size, HSE06 missed the volumes of 12 dopants in Si, Ge, GaAs and diamond by 20% on average, the pressure shifts of 16 levels in Si, Ge, GaAs and InP by 19%, and the traceless dipoles of 6 defects in Si and diamond by 26%, with every clear sign right. Most of those levels' shifts are largely the band's own. No other host was checked, and so no oxide or nitride.", "definitions": "Strain and stress are positive in tension. The conventional cell's a lies along x and its b in the plane of x and y, and tensors are listed as xx, yy, zz, yz, xz and xy. The elastic dipole is minus the formation energy's slope in the strain, with the atoms' chemical potentials fixed. The relaxation volume is that energy's slope in the pressure, where 1 Å³ is 6.24 meV/GPa. It's the crystal's change of volume at a fixed number of sites. An atom's listed neighbours are only its nearest, and may leave out bonds that are over about a tenth longer. A charged defect's values depend on where its electrons go, and have the Fermi level tied to the valence band's top unless they name the conduction band. Where a strain splits either edge, dipoles and slopes take its mean, while the series takes the highest valence state and the lowest conduction one. Under biaxial strain the crystal is a film on the named plane with a free face, and under uniaxial stress a bar along the named direction with free sides, both by linear elasticity. The values hold only for the printed form and its copies under the host's symmetry. Any form on an unlike site or along an unlike bond wasn't strained, though it can lie close in energy and have slopes of the other sign.", "notes": ["By the search it can also take the charge +4 and +6, at which it wasn't strained."], "host_crystal": {"space_group": "Pca2_1", "a_b_c_Å": {"HSE06": [5.245, 5.034, 5.061], "DD-r²SCAN": [5.226, 5.017, 5.043], "r²SCAN": [5.246, 5.03, 5.059]}, "volume_per_atom_Å3": {"HSE06": 11.14, "DD-r²SCAN": 11.02, "r²SCAN": 11.12}, "bulk_modulus_GPa": {"HSE06": 222, "DD-r²SCAN": 235, "r²SCAN": 223}, "elastic_constants_in_HSE06_GPa": {"C11": 384, "C12": 146, "C13": 108, "C22": 425, "C23": 134, "C33": 416, "C44": 100, "C55": 93, "C66": 137}, "band_gap_eV": {"HSE06": 6.09, "DD-r²SCAN": 6.9, "r²SCAN": 4.94}, "gap_under_pressure_meV_per_GPa": {"HSE06": 8.8, "DD-r²SCAN": 11.3, "r²SCAN": 11.1}, "dipole_to_add_per_unit_charge_for_the_conduction_band_in_HSE06_eV": [-0.1, 2.9, 3.4, 0.0, 0.0, 0.0]}, "states": [{"charge": 2, "net_spin_μB": 0, "structure_in_HSE06": {"point_group_within_0.1_Å": "1", "in_words": "One N has 1 H at 1.01 Å, 1 O at 1.47 Å and 2 Hf at 2.11 to 2.22 Å, and lies 0.92 Å from a site of O, which in the perfect crystal has 3 neighbours at a mean 2.10 Å. One H lies between the sites, with 1 N at 1.01 Å. The host's other largest moves are O by 0.36 Å and Hf by 0.33 Å.", "nearest_atoms_Å": ["N 0.02 -0.35 -0.36", "H -0.02 0.35 0.36", "O 1.43 -0.75 -0.32", "Hf -0.05 -2.24 0.59", "Hf -0.27 0.79 -2.24"]}, "Bader_charges_and_volumes_in_HSE06": "N -0.80 e and 10.3 Å³; H +0.34 e and 2.4 Å³; the perfect host's Hf +2.78 e and 9.7 Å³; the perfect host's O -1.39 e and 11.9 Å³", "elastic_dipole_eV": {"HSE06": [7.7, 9.5, 11.5, -2.0, -4.0, 0.8], "DD-r²SCAN": [7.3, 9.5, 11.7, -2.2, -4.1, 1.0], "r²SCAN": [7.3, 9.7, 11.5, -2.0, -4.1, 1.0]}, "relaxation_volume_Å3": {"HSE06": 6.9, "DD-r²SCAN": 6.5, "r²SCAN": 6.8}, "relaxation_volume_with_the_Fermi_level_at_the_conduction_band_Å3": {"HSE06": 9.7, "DD-r²SCAN": 10.1, "r²SCAN": 10.4}, "slopes_of_the_formation_energy": {"meV_per_%_of_biaxial_strain": {"(0 0 1)": {"HSE06": -105, "DD-r²SCAN": -98, "r²SCAN": -102}}, "meV_per_%_of_strain_under_uniaxial_stress": {"[1 0 0]": {"HSE06": -30, "DD-r²SCAN": -24, "r²SCAN": -24}}}}, {"charge": 0, "net_spin_μB": 0, "structure_in_HSE06": {"point_group_within_0.1_Å": "1", "in_words": "One N has 1 H at 1.02 Å and 3 Hf at 2.10 to 2.21 Å, and lies on a site of O, which in the perfect crystal has 3 neighbours at a mean 2.10 Å. One H lies between the sites, with 1 N at 1.02 Å.", "nearest_atoms_Å": ["N -0.36 -0.28 -0.22", "H 0.36 0.28 0.22", "Hf 0.47 -2.10 0.43", "Hf -2.19 0.69 0.42", "Hf 0.10 0.68 -2.15"]}, "Bader_charges_and_volumes_in_HSE06": "N -1.57 e and 12.1 Å³; H +0.31 e and 2.4 Å³", "elastic_dipole_eV": {"HSE06": [3.3, 3.7, 3.4, -1.1, -0.7, -1.6], "DD-r²SCAN": [3.6, 3.9, 3.5, -1.1, -0.7, -1.6], "r²SCAN": [3.4, 3.7, 3.4, -1.0, -0.7, -1.5]}, "relaxation_volume_Å3": {"HSE06": 2.5, "DD-r²SCAN": 2.5, "r²SCAN": 2.5}, "slopes_of_the_formation_energy": {"meV_per_%_of_biaxial_strain": {"(0 0 1)": {"HSE06": -50, "DD-r²SCAN": -54, "r²SCAN": -50}}, "meV_per_%_of_strain_under_uniaxial_stress": {"[1 0 0]": {"HSE06": -16, "DD-r²SCAN": -18, "r²SCAN": -16}}}}, {"charge": -2, "net_spin_μB": 0, "structure_in_HSE06": {"point_group_within_0.1_Å": "1", "in_words": "One N has 4 Hf at 2.09 to 2.16 Å, and lies on a site of O, which in the perfect crystal has 4 neighbours at a mean 2.18 Å. One H lies between the sites, with 2 Hf at 1.96 to 2.02 Å, 5 O at 2.14 to 2.32 Å and 2 Hf at 2.52 to 2.58 Å. One O has 2 Hf at 2.05 to 2.12 Å, 1 H at 2.14 Å, 1 Hf at 2.29 Å and 1 Hf at 2.44 Å, and lies 0.65 Å from a site of O, which in the perfect crystal has 3 neighbours at a mean 2.10 Å.", "nearest_atoms_Å": ["O -0.07 1.29 -0.52", "H 0.55 0.12 1.16", "N -0.47 -1.41 -0.62", "Hf 0.69 -0.12 3.10", "Hf -1.41 -0.10 0.70", "Hf 1.03 2.54 0.67", "Hf -1.87 -2.39 -1.83", "Hf 0.66 -0.13 -1.93", "Hf 1.01 -2.36 0.61", "O -0.42 -1.65 2.02", "O 2.32 -1.13 1.92", "O -1.09 0.88 2.57", "O 1.58 1.66 2.54", "Hf -1.81 2.47 -1.77"]}, "Bader_charges_and_volumes_in_HSE06": "N -1.79 e and 12.7 Å³; H -0.55 e and 5.5 Å³; O -1.39 e and 11.2 Å³", "elastic_dipole_eV": {"HSE06": [2.1, 12.3, 12.9, 2.6, -2.1, 1.0], "DD-r²SCAN": [2.6, 13.0, 13.9, 3.0, -2.3, 0.9], "r²SCAN": [2.4, 12.2, 13.4, 2.7, -2.1, 0.8]}, "relaxation_volume_Å3": {"HSE06": 6.3, "DD-r²SCAN": 6.6, "r²SCAN": 6.6}, "relaxation_volume_with_the_Fermi_level_at_the_conduction_band_Å3": {"HSE06": 3.5, "DD-r²SCAN": 3.0, "r²SCAN": 3.0}, "slopes_of_the_formation_energy": {"meV_per_%_of_biaxial_strain": {"(0 0 1)": {"HSE06": -68, "DD-r²SCAN": -72, "r²SCAN": -67}}, "meV_per_%_of_strain_under_uniaxial_stress": {"[1 0 0]": {"HSE06": 36, "DD-r²SCAN": 38, "r²SCAN": 36}}}}], "levels": [{"transition": "(+2/0)", "above_the_valence_band_eV": {"HSE06": 1.54, "DD-r²SCAN": 1.82, "r²SCAN": 0.68}, "growth_of_its_distance_from_the_valence_band_meV_per_GPa": {"HSE06": -14, "DD-r²SCAN": -12, "r²SCAN": -13}, "growth_of_its_distance_from_the_conduction_band_meV_per_GPa": {"HSE06": 22, "DD-r²SCAN": 24, "r²SCAN": 25}}, {"transition": "(0/-2)", "notes": ["These charges' lowest forms are different centres, on unlike sites. So this level and its shifts hold only if the defect can move from one to the other."], "above_the_valence_band_eV": {"HSE06": 4.59, "DD-r²SCAN": 5.05, "r²SCAN": 3.78}, "growth_of_its_distance_from_the_valence_band_meV_per_GPa": {"HSE06": 12, "DD-r²SCAN": 13, "r²SCAN": 13}, "growth_of_its_distance_from_the_conduction_band_meV_per_GPa": {"HSE06": -3, "DD-r²SCAN": -1, "r²SCAN": -2}}], "agreement_of_the_methods": "Each of the defect's volumes and slopes has 3 methods. Of the 14 that aren't close to zero, they agree on every sign, and their range is a median 7% of the largest size. They agree on the order of the charges' volumes.", "series_in_HSE06": {"hydrostatic_pressure": {"volume_change_%": [-1.5, 0.0, 1.5], "pressure_GPa": [3.48, 0.0, -3.15], "band_gap_eV": [6.121, 6.085, 6.062], "charge_+2": {"change_in_formation_energy_meV": [138, 0, -146], "the_same_at_the_conduction_band_meV": [209, 0, -193], "mean_distance_from_N_to_its_1_nearest_H_Å": [1.012, 1.012, 1.013], "mean_distance_from_H_to_its_1_nearest_N_Å": [1.012, 1.012, 1.013]}, "charge_0": {"change_in_formation_energy_meV": [53, 0, -50], "mean_distance_from_N_to_its_1_nearest_H_Å": [1.016, 1.017, 1.018], "mean_distance_from_H_to_its_1_nearest_N_Å": [1.016, 1.017, 1.018]}, "charge_-2": {"change_in_formation_energy_meV": [133, 0, -124], "mean_distance_from_N_to_its_4_nearest_Hf_Å": [2.111, 2.121, 2.131], "mean_distance_from_H_to_its_2_nearest_Hf_Å": [1.995, 1.992, 1.992]}, "(+2/0)_above_the_valence_band_eV": [1.494, 1.536, 1.584], "(0/-2)_between_different_centres_above_the_valence_band_eV": [4.635, 4.595, 4.558]}, "biaxial_strain_on_(0 0 1)": {"strain_%": [-2.0, -1.0, 0.0, 1.0, 2.0], "stress_GPa": [-10.51, -5.04, 0.0, 4.52, 8.34], "volume_change_per_unit_strain": 1.42, "band_gap_eV": [6.093, 6.098, 6.085, 6.081, 6.102], "rise_of_the_valence_top_beyond_its_mean_slope_meV": [17, -2, 0, -3, -18], "charge_+2": {"change_in_formation_energy_meV": [250, 102, 0, -105, -219], "the_same_at_the_conduction_band_meV": [265, 127, 0, -113, -185], "mean_distance_from_N_to_its_1_nearest_H_Å": [1.012, 1.012, 1.012, 1.013, 1.013], "mean_distance_from_H_to_its_1_nearest_N_Å": [1.012, 1.012, 1.012, 1.013, 1.013]}, "charge_0": {"change_in_formation_energy_meV": [112, 53, 0, -46, -83], "mean_distance_from_N_to_its_1_nearest_H_Å": [1.014, 1.016, 1.017, 1.018, 1.02], "mean_distance_from_H_to_its_1_nearest_N_Å": [1.014, 1.016, 1.017, 1.018, 1.02]}, "charge_-2": {"change_in_formation_energy_meV": [34, 52, 0, -70, -145], "mean_distance_from_N_to_its_4_nearest_Hf_Å": [2.105, 2.113, 2.121, 2.13, 2.14], "mean_distance_from_H_to_its_2_nearest_Hf_Å": [2.042, 2.02, 1.992, 1.981, 1.975]}, "(+2/0)_above_the_valence_band_eV": [1.468, 1.512, 1.536, 1.566, 1.604], "(0/-2)_between_different_centres_above_the_valence_band_eV": [4.556, 4.594, 4.595, 4.583, 4.564]}, "uniaxial_stress_along_[1 0 0]": {"strain_%": [-1.0, 0.0, 1.0], "stress_GPa": [-3.36, 0.0, 3.11], "volume_change_per_unit_strain": 0.54, "band_gap_eV": [6.071, 6.085, 6.102], "charge_+2": {"change_in_formation_energy_meV": [30, 0, -30], "the_same_at_the_conduction_band_meV": [1, 0, 3], "mean_distance_from_N_to_its_1_nearest_H_Å": [1.012, 1.012, 1.012], "mean_distance_from_H_to_its_1_nearest_N_Å": [1.012, 1.012, 1.012]}, "charge_0": {"change_in_formation_energy_meV": [18, 0, -14], "mean_distance_from_N_to_its_1_nearest_H_Å": [1.016, 1.017, 1.018], "mean_distance_from_H_to_its_1_nearest_N_Å": [1.016, 1.017, 1.018]}, "charge_-2": {"change_in_formation_energy_meV": [-40, 0, 34], "mean_distance_from_N_to_its_4_nearest_Hf_Å": [2.117, 2.121, 2.125], "mean_distance_from_H_to_its_2_nearest_Hf_Å": [1.99, 1.992, 1.996]}, "(+2/0)_above_the_valence_band_eV": [1.531, 1.536, 1.545], "(0/-2)_between_different_centres_above_the_valence_band_eV": [4.566, 4.595, 4.619]}}, "run_times": ["HSE06 relaxation and search for lower states of the perfect supercell, in the DFT code (144 atoms): 43 s on one H200.", "HSE06 relaxation and search for lower states, in the DFT code, 3 runs (145 atoms): 45 to 46 s each on one H200.", "HSE06 relaxations and searches for lower states under strain of the perfect supercell, in the DFT code, 3 runs (144 atoms): 71 to 142 s each on one H200.", "HSE06 relaxations and searches for lower states under strain, in the DFT code, 2 runs (145 atoms): 259 to 283 s each on one H200.", "HSE06 relaxations and searches for lower states under strain, in the DFT code (145 atoms): 296 s on one H100.", "DD-r²SCAN relaxation and search for lower states of the perfect supercell, in the DFT code (144 atoms): 57 s on one H100.", "DD-r²SCAN relaxation and search for lower states, in the DFT code, 3 runs (145 atoms): 53 to 68 s each on one H200.", "r²SCAN relaxation and search for lower states of the perfect supercell, in the DFT code (144 atoms): 171 s on 16 vCPUs (AMD EPYC).", "r²SCAN relaxation and search for lower states, in the DFT code, 3 runs (145 atoms): 145 to 218 s each on 16 vCPUs (AMD EPYC)."]}